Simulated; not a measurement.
{"property": "how strain changes a point defect's energies", "host": "wurtzite AlN", "formula": "AlN", "defect": "Zr on a site of Al paired with a vacancy of N", "symbol": "Zr_Al–v_N", "method": "Plane-wave PAW DFT, in a supercell of 300 sites with one k-point at Γ, Gaussian smearing of 0.01 eV and no symmetry, at 0 K and without vibrations, dispersion or spin–orbit coupling. Each charge starts from its own lowest site, structure and spin, which a search of many sites, rebonded shapes and random moves had found in r²SCAN and HSE06, without strain and with an older build. HSE06 relaxed the atoms to 0.005 eV/Å without strain, and to 0.01 at each strain of the series. DD-r²SCAN and r²SCAN each moved the atoms again, without strain. Each method has its own lattice and elastic constants, and its cutoff's middle is 510 eV in HSE06, 570 eV in DD-r²SCAN and 570 eV in r²SCAN. DD-r²SCAN is a dielectric-dependent global hybrid on r²SCAN, whose 23.6% of exact exchange is the inverse of r²SCAN's optical permittivity. G₀W₀ gives only the slope of the host's gap, on r²SCAN's orbitals and lattice and among 6×6×2 k-points, and warned that its gap or screening isn't converged. Each relaxed cell was searched for lower electronic states, with an open shell's net spin held. A strained one starts from the unstrained structure and magnetic order, so another form may come lower under strain. Dipoles come from the stress less the perfect supercell's, averaged over the defect's own symmetry. Charged formation energies have Kumagai and Oba's correction, with r²SCAN's static permittivity and its slope in the strain. Their dipoles take the band edge's own slope, in place of the program's estimated offset.", "known_error": "Against measurements, and as a share of their mean size, HSE06 missed the volumes of 12 dopants in Si, Ge, GaAs and diamond by 20% on average, the pressure shifts of 16 levels in Si, Ge, GaAs and InP by 19%, and the traceless dipoles of 6 defects in Si and diamond by 26%, with every clear sign right. Most of those levels' shifts are largely the band's own. No other host was checked, and so no oxide or nitride.", "definitions": "Strain and stress are positive in tension. The conventional cell's a lies along x and its b in the plane of x and y, and tensors are listed as xx, yy, zz, yz, xz and xy. The elastic dipole is minus the formation energy's slope in the strain, with the atoms' chemical potentials fixed. The relaxation volume is that energy's slope in the pressure, where 1 Å³ is 6.24 meV/GPa. It's the crystal's change of volume at a fixed number of sites. An atom's listed neighbours are only its nearest, and may leave out bonds that are over about a tenth longer. So these volumes and the series leave out the new site that a vacancy's atom may take elsewhere, which its formation volume and enthalpy would include. A charged defect's values depend on where its electrons go, and have the Fermi level tied to the valence band's top unless they name the conduction band. Where a strain splits either edge, dipoles and slopes take its mean, while the series takes the highest valence state and the lowest conduction one. Under biaxial strain the crystal is a film on the named plane with a free face, and under uniaxial stress a bar along the named direction with free sides, both by linear elasticity. Slopes are for the printed orientation under each equivalent plane or direction. The series takes at each sign the one that lowers the energy most, as if the defect could turn. Each charge is oriented and turned by itself, so the difference of two charges' printed slopes needn't be a level's. The values hold only for the printed form and its copies under the host's symmetry. Any form on an unlike site or along an unlike bond (basal instead of along c, or the reverse) wasn't strained, though it can lie close in energy and have slopes of the other sign.", "notes": ["By the search it can also take the charge -2, +2 and +3, at which it wasn't strained."], "host_crystal": {"space_group": "P6_3mc", "a_b_c_Å": {"HSE06": [3.105, 3.105, 4.968], "DD-r²SCAN": [3.094, 3.094, 4.951], "r²SCAN": [3.107, 3.107, 4.979]}, "volume_per_atom_Å3": {"HSE06": 10.37, "DD-r²SCAN": 10.26, "r²SCAN": 10.41}, "bulk_modulus_GPa": {"HSE06": 212, "DD-r²SCAN": 220, "r²SCAN": 210}, "elastic_constants_in_HSE06_GPa": {"C11": 406, "C12": 140, "C13": 110, "C33": 381, "C44": 123, "C66": 133}, "band_gap_eV": {"HSE06": 5.62, "DD-r²SCAN": 6.79, "r²SCAN": 4.91}, "gap_under_pressure_meV_per_GPa": {"HSE06": 43.7, "DD-r²SCAN": 43.8, "r²SCAN": 42.1, "G₀W₀": 47.5}, "dipole_to_add_per_unit_charge_for_the_conduction_band_in_HSE06_eV": [12.2, 12.2, 4.4, 0.0, 0.0, 0.0]}, "states": [{"charge": 1, "net_spin_μB": 1, "structure_in_HSE06": {"point_group_within_0.04_Å": "m", "in_words": "One Zr has 3 N at 2.04 to 2.16 Å and 1 Al at 2.90 Å, and lies 0.28 Å from a site of Al, which in the perfect crystal has 4 neighbours at a mean 1.89 Å. A site of N, which in the perfect crystal has 4 neighbours at a mean 1.89 Å, is empty, with 1 Zr at 1.69 Å and 3 Al at 1.92 to 2.01 Å from its middle. The largest moments, in μB, are 0.46 on Zr and 0.11 on Al.", "nearest_atoms_Å": ["Zr -0.71 -0.41 0.18", "Al 2.32 -0.44 0.46", "Al 0.78 2.23 0.46", "Al 0.74 0.43 -2.19", "N -0.83 -2.41 -0.22", "N -2.50 0.49 -0.22", "N -0.83 -0.48 2.33"]}, "elastic_dipole_eV": {"HSE06": [6.1, 4.2, 11.0, 0.9, 1.5, 1.7], "DD-r²SCAN": [6.8, 4.8, 11.5, 0.9, 1.6, 1.7], "r²SCAN": [6.4, 4.4, 11.7, 0.9, 1.6, 1.7]}, "relaxation_volume_Å3": {"HSE06": 5.6, "DD-r²SCAN": 5.8, "r²SCAN": 5.9}, "relaxation_volume_with_the_Fermi_level_at_the_conduction_band_Å3": {"HSE06": 12.6, "DD-r²SCAN": 12.8, "r²SCAN": 12.7}, "slopes_of_the_formation_energy": {"meV_per_%_of_biaxial_strain": {"(0 0 1)": {"HSE06": -39, "DD-r²SCAN": -51, "r²SCAN": -44}}, "meV_per_%_of_strain_under_uniaxial_stress": {"[1 0 0], [1 1 0]": {"HSE06": -27, "DD-r²SCAN": -31, "r²SCAN": -28}, "[0 1 0]": {"HSE06": 11, "DD-r²SCAN": 7, "r²SCAN": 9}}}}, {"charge": 0, "net_spin_μB": 2, "structure_in_HSE06": {"point_group_within_0.04_Å": "m", "in_words": "One Zr has 3 N at 2.10 to 2.15 Å and 3 Al at 2.83 to 2.93 Å, and lies 0.25 Å from a site of Al, which in the perfect crystal has 4 neighbours at a mean 1.89 Å. A site of N, which in the perfect crystal has 4 neighbours at a mean 1.89 Å, is empty, with 1 Zr at 1.66 Å and 3 Al at 1.87 to 1.90 Å from its middle. The largest moments, in μB, are 0.80 on Zr, 0.17 on Al, 0.17 on Al and 0.16 on Al.", "nearest_atoms_Å": ["Zr 0.00 -0.81 0.21", "Al 1.55 1.68 0.38", "Al -1.55 1.68 0.38", "Al 0.00 0.83 -2.10", "N 1.70 -1.95 -0.26", "N -1.70 -1.95 -0.26", "N 0.00 -0.98 2.35"]}, "Bader_charges_and_volumes_in_HSE06": "Zr +1.63 e and 14.6 Å³", "elastic_dipole_eV": {"HSE06": [12.8, 7.1, 5.3, 1.1, 0.0, 0.0], "DD-r²SCAN": [13.7, 7.7, 5.6, 1.2, 0.0, 0.0], "r²SCAN": [12.8, 7.3, 5.6, 1.1, 0.0, 0.0]}, "relaxation_volume_Å3": {"HSE06": 6.2, "DD-r²SCAN": 6.4, "r²SCAN": 6.4}, "slopes_of_the_formation_energy": {"meV_per_%_of_biaxial_strain": {"(0 0 1)": {"HSE06": -168, "DD-r²SCAN": -183, "r²SCAN": -170}}, "meV_per_%_of_strain_under_uniaxial_stress": {"[1 0 0]": {"HSE06": -96, "DD-r²SCAN": -104, "r²SCAN": -96}, "[1 1 0], [0 1 0]": {"HSE06": -41, "DD-r²SCAN": -46, "r²SCAN": -43}}}}, {"charge": -1, "net_spin_μB": 1, "structure_in_HSE06": {"point_group_within_0.04_Å": "m", "in_words": "One Zr has 3 N at 2.12 to 2.22 Å, 3 Al at 2.74 to 2.85 Å and 2 Al at 3.02 Å, and lies 0.31 Å from a site of Al, which in the perfect crystal has 4 neighbours at a mean 1.89 Å. A site of N, which in the perfect crystal has 4 neighbours at a mean 1.89 Å, is empty, with 1 Zr at 1.62 Å and 3 Al at 1.81 to 1.88 Å from its middle. The largest moments, in μB, are 0.37 on Zr, 0.11 on Al and 0.11 on Al.", "nearest_atoms_Å": ["Zr -0.69 0.40 0.18", "Al 0.68 -2.09 0.45", "Al 2.15 0.46 0.45", "Al 0.68 -0.39 -2.06", "N -0.84 2.46 -0.24", "N -2.56 -0.50 -0.24", "N -0.88 0.51 2.39", "Al -0.86 2.35 -2.12", "Al -2.46 -0.43 -2.12"]}, "Bader_charges_and_volumes_in_HSE06": "Zr +1.42 e and 15.0 Å³", "elastic_dipole_eV": {"HSE06": [12.4, 15.0, 3.2, -1.4, 2.4, 2.2], "DD-r²SCAN": [13.4, 16.1, 3.3, -1.5, 2.5, 2.4], "r²SCAN": [12.6, 15.1, 2.9, -1.4, 2.4, 2.2]}, "relaxation_volume_Å3": {"HSE06": 7.4, "DD-r²SCAN": 7.6, "r²SCAN": 7.4}, "relaxation_volume_with_the_Fermi_level_at_the_conduction_band_Å3": {"HSE06": 0.4, "DD-r²SCAN": 0.6, "r²SCAN": 0.7}, "slopes_of_the_formation_energy": {"meV_per_%_of_biaxial_strain": {"(0 0 1)": {"HSE06": -256, "DD-r²SCAN": -277, "r²SCAN": -261}}, "meV_per_%_of_strain_under_uniaxial_stress": {"[1 0 0], [0 1 0]": {"HSE06": -74, "DD-r²SCAN": -81, "r²SCAN": -77}, "[1 1 0]": {"HSE06": -124, "DD-r²SCAN": -134, "r²SCAN": -126}}}}], "levels": [{"transition": "(+1/0)", "above_the_valence_band_eV": {"HSE06": 3.28, "DD-r²SCAN": 3.75, "r²SCAN": 2.7}, "growth_of_its_distance_from_the_valence_band_meV_per_GPa": {"HSE06": 4, "DD-r²SCAN": 4, "r²SCAN": 3}, "growth_of_its_distance_from_the_conduction_band_meV_per_GPa": {"HSE06": 40, "DD-r²SCAN": 40, "r²SCAN": 39}}, {"transition": "(0/-1)", "above_the_valence_band_eV": {"HSE06": 4.21, "DD-r²SCAN": 4.83, "r²SCAN": 3.69}, "growth_of_its_distance_from_the_valence_band_meV_per_GPa": {"HSE06": 7, "DD-r²SCAN": 7, "r²SCAN": 6}, "growth_of_its_distance_from_the_conduction_band_meV_per_GPa": {"HSE06": 36, "DD-r²SCAN": 36, "r²SCAN": 36}}], "agreement_of_the_methods": "Each of the defect's volumes and slopes has 3 methods. Of the 16 that aren't close to zero, they agree on every sign, and their range is a median 8% of the largest size. They agree on the order of the charges' volumes.", "series_in_HSE06": {"hydrostatic_pressure": {"volume_change_%": [-1.5, 0.0, 1.5], "pressure_GPa": [3.27, 0.0, -3.08], "band_gap_eV": [5.761, 5.623, 5.485], "charge_+1": {"change_in_formation_energy_meV": [109, 0, -112], "the_same_at_the_conduction_band_meV": [247, 0, -250], "mean_distance_from_Zr_to_its_3_nearest_N_Å": [2.072, 2.079, 2.086], "mean_distance_from_an_empty_site_of_N_to_its_neighbours_Å": [1.868, 1.886, 1.904]}, "charge_0": {"change_in_formation_energy_meV": [121, 0, -125], "mean_distance_from_Zr_to_its_3_nearest_N_Å": [2.106, 2.114, 2.122], "mean_distance_from_an_empty_site_of_N_to_its_neighbours_Å": [1.811, 1.826, 1.842]}, "charge_-1": {"change_in_formation_energy_meV": [143, 0, -148], "mean_distance_from_Zr_to_its_3_nearest_N_Å": [2.144, 2.152, 2.161], "mean_distance_from_an_empty_site_of_N_to_its_neighbours_Å": [1.766, 1.78, 1.795]}, "(+1/0)_above_the_valence_band_eV": [3.293, 3.281, 3.269], "(0/-1)_above_the_valence_band_eV": [4.231, 4.21, 4.187]}, "biaxial_strain_on_(0 0 1)": {"strain_%": [-2.0, -1.0, 0.0, 1.0, 2.0], "stress_GPa": [-10.51, -5.05, 0.0, 4.65, 8.92], "volume_change_per_unit_strain": 1.42, "band_gap_eV": [6.014, 5.84, 5.623, 5.405, 5.189], "rise_of_the_valence_top_beyond_its_mean_slope_meV": [28, -2, 0, -4, -15], "charge_+1": {"change_in_formation_energy_meV": [69, 28, 0, -51, -124], "the_same_at_the_conduction_band_meV": [461, 245, 0, -269, -558], "mean_distance_from_Zr_to_its_3_nearest_N_Å": [2.056, 2.068, 2.079, 2.09, 2.101], "mean_distance_from_an_empty_site_of_N_to_its_neighbours_Å": [1.854, 1.869, 1.886, 1.904, 1.923]}, "charge_0": {"change_in_formation_energy_meV": [307, 161, 0, -174, -357], "mean_distance_from_Zr_to_its_3_nearest_N_Å": [2.091, 2.103, 2.114, 2.126, 2.137], "mean_distance_from_an_empty_site_of_N_to_its_neighbours_Å": [1.801, 1.813, 1.826, 1.841, 1.856]}, "charge_-1": {"change_in_formation_energy_meV": [450, 250, 0, -258, -523], "mean_distance_from_Zr_to_its_3_nearest_N_Å": [2.126, 2.139, 2.152, 2.165, 2.178], "mean_distance_from_an_empty_site_of_N_to_its_neighbours_Å": [1.758, 1.769, 1.78, 1.793, 1.807]}, "(+1/0)_above_the_valence_band_eV": [3.518, 3.414, 3.281, 3.158, 3.048], "(0/-1)_above_the_valence_band_eV": [4.352, 4.298, 4.21, 4.125, 4.044]}, "uniaxial_stress_along_[1 0 0]_unless_another_is_named": {"strain_%": [-1.0, 0.0, 1.0], "stress_GPa": [-3.53, 0.0, 3.35], "volume_change_per_unit_strain": 0.51, "band_gap_eV": [5.698, 5.623, 5.544], "charge_+1": {"direction": ["[0 1 0]", null, "[1 0 0]"], "change_in_formation_energy_meV": [-18, 0, -30], "the_same_at_the_conduction_band_meV": [57, 0, -109], "mean_distance_from_Zr_to_its_3_nearest_N_Å": [2.075, 2.079, 2.083], "mean_distance_from_an_empty_site_of_N_to_its_neighbours_Å": [1.876, 1.886, 1.89]}, "charge_0": {"direction": ["[1 1 0]", null, "[1 0 0]"], "change_in_formation_energy_meV": [39, 0, -101], "mean_distance_from_Zr_to_its_3_nearest_N_Å": [2.11, 2.114, 2.119], "mean_distance_from_an_empty_site_of_N_to_its_neighbours_Å": [1.823, 1.826, 1.835]}, "charge_-1": {"direction": ["[1 0 0]", null, "[1 1 0]"], "change_in_formation_energy_meV": [71, 0, -128], "mean_distance_from_Zr_to_its_3_nearest_N_Å": [2.148, 2.152, 2.157], "mean_distance_from_an_empty_site_of_N_to_its_neighbours_Å": [1.778, 1.78, 1.788]}, "(+1/0)_above_the_valence_band_eV": [3.338, 3.281, 3.211], "(0/-1)_above_the_valence_band_eV": [4.242, 4.21, 4.182]}}, "run_times": ["HSE06 relaxation and search for lower states of the perfect supercell, in the DFT code (300 atoms): 30 s on one H100.", "HSE06 relaxation and search for lower states, in the DFT code, 3 runs (299 atoms): 32 to 42 s each on one H100.", "HSE06 relaxations and searches for lower states under strain of the perfect supercell, in the DFT code, 5 runs (300 atoms): 50 to 97 s each on one H200.", "HSE06 relaxations and searches for lower states under strain, in the DFT code, 3 runs (299 atoms): 215 to 346 s each on one H100.", "DD-r²SCAN relaxation and search for lower states of the perfect supercell, in the DFT code (300 atoms): 43 s on one H200.", "DD-r²SCAN relaxation and search for lower states, in the DFT code, 3 runs (299 atoms): 44 to 65 s each on one H100.", "r²SCAN relaxation and search for lower states of the perfect supercell, in the DFT code (300 atoms): 66 s on 16 vCPUs (AMD EPYC).", "r²SCAN relaxation and search for lower states, in the DFT code, 3 runs (299 atoms): 326 to 631 s each on 16 vCPUs (Intel Xeon)."]}